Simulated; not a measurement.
{"material": "R-3c Cr₂O₃(0001) on P6₃/mmc MnTe(0001)", "family": "junctions of semiconductors and insulators", "design": {"substrate": "MnTe", "film": "Cr2O3", "fit": 1}, "method": "One abrupt interface between two stoichiometric slabs in vacuum, at 0 K, with the film strained to the substrate. Indices are on the axes of each space group's standard setting. Each crystal was relaxed beforehand in r²SCAN+rVV10 in VASP. The learned potential PET-MAD ranked its faces and endings, and with D3 chose the arrangement, and but for magnetic metals and some other magnets set the film's thinning and inner displacements and each slab's far face, which DFT holds as they are. r²SCAN+rVV10 in our DFT code (PAW, 480 eV, dipole correction) relaxed up to 6 Å on each side of the interface, and the same atoms of each slab alone, for up to three pairs of endings. The values are those of the pair with the highest work of separation less the cost of its two cuts, which is the potential's less what the bare slabs gain in DFT. Band edges are those of the unstrained bulk crystals in HSE06, plus any spin–orbit shift from r²SCAN in VASP, lined up by the atoms' potentials in each slab's middle, and followed to the interface along any field there.", "check_against_measurements": {"summary": "The valence offsets were compared with published measurements on 103 pairs, whatever face was measured, and the conduction offsets on 40, many of them derived from measured gaps. They were 0.91 and 0.93 eV off (root mean square). Half of the valence offsets were within 0.38 eV, but 19 missed by over 1 eV, and the worst by 3.9 eV. Sorted afterwards, those with a face that is said to be made neutral by a partly filled plane, or with a warning of a field, did no better than predicting no change, and those with a gap of over 6 eV were about 1.2 eV off. The work and the dipole are unchecked. About a fifth of the library was added after this comparison: most of its magnets, ordered alloys and semimetals, every crystal of over 24 atoms, and those with Pr, Nd or a noble gas.", "properties": {"valence offset": {"bar": "missed, with a mean error in a change of 0.92 eV, against a bar of 0.35 and 1.76 for predicting no change", "least_change_taken_as_resolved": "0.95 eV"}, "conduction offset": {"bar": "missed, with a mean error in a change of 0.70 eV, against a bar of 0.35 and 1.42 for predicting no change", "least_change_taken_as_resolved": "0.95 eV"}}}, "known_limit": "Our DFT code often warns that a k-mesh, which is shifted off Γ, lacks the crystal's symmetry. For 107 bulk crystals with that warning, the HSE06 gaps were within 0.1 eV of VASP's. Its effect on the slabs is untested.", "warnings": ["HSE06 can miss a magnet's gap by over 1 eV. It makes those of iron(III)'s and chromium(III)'s oxides too wide, and those of manganese(II)'s compounds too narrow.", "Only one relative direction of the two magnets' spins was tried.", "Nothing tests how far the two crystals would react in time, or whether this interface could be grown. Other faces, endings or oxygen contents can give very different values."], "caution": "Some of these results are doubtful; see the notes after them.", "substrate": {"formula": "MnTe", "space_group": "P6_3/mmc", "lattice_lengths_A": [4.113, 4.113, 6.571], "face": "(0001)", "cells_in_the_ending": 2, "outer_planes_before_relaxing": "Te, Mn₂ at 1.6 Å", "on_the_relaxed_bare_face": "each element's outermost atom lies at a depth of 0.0 Å for Te and 1.5 Å for Mn", "space_group_note": "The group is that without the spins. The cell was relaxed in a magnetic order of lower symmetry.", "hse06_gap_eV": 1.07, "r2scan_rvv10_gap_without_spin_orbit_coupling_eV": 0.75, "spin_orbit_coupling_included": true, "bare_ionisation_energy_eV": 5.45, "bare_electron_affinity_eV": 4.38}, "film": {"formula": "Cr2O3", "space_group": "R-3c", "lattice_lengths_A": [4.943, 4.943, 13.626], "face": "(0001)", "cells_in_the_ending": 1, "outer_planes_before_relaxing": "Cr, O₃ at 0.9 Å, Cr at 1.9 Å, Cr at 2.3 Å", "on_the_relaxed_bare_face": "each element's outermost atom lies at a depth of 0.0 Å for Cr and 0.6 Å for O", "space_group_note": "The group is that without the spins. The cell was relaxed in a magnetic order of lower symmetry.", "note": "The lattice lengths are the unstrained crystal's, and the bare levels the strained film's.", "hse06_gap_eV": 4.54, "r2scan_rvv10_gap_without_spin_orbit_coupling_eV": 2.59, "spin_orbit_coupling_included": false, "bare_ionisation_energy_eV": 5.74, "bare_electron_affinity_eV": 1.2}, "fit": "3 cells of Cr₂O₃(0001) on 4 of MnTe(0001), with [01-10] along [11-20], in 58.6 Å² and 176 atoms; the film is strained by −3.9% and −3.9% in the plane and +2.9% along its normal", "values": {"valence_offset_eV": -1.01, "conduction_offset_eV": 2.47, "work_of_separation_J_per_m2": 0.44, "shortest_distance_across_A": 2.79, "interface_dipole_eV": -0.71, "alignment": "straddling (type I), with the lower conduction edge in MnTe and the higher valence edge in MnTe"}, "standard_errors": {}, "definitions": {"valence_offset_eV": "The film's valence edge less the substrate's.", "conduction_offset_eV": "The film's conduction edge less the substrate's.", "work_of_separation_J_per_m2": "The energy to part the interface into two relaxed slabs, with the film still strained.", "shortest_distance_across_A": "The shortest distance between an atom of the substrate and one of the film.", "interface_dipole_eV": "How far joining raises the film's levels against the substrate's, from where a common vacuum level puts them."}, "search": ["the learned potential PET-MAD, with D3's dispersion, relaxed 32 placings, and has a work of separation of 0.33 J/m² for this one", "MnTe(0001) is made neutral by a partly filled outer plane, and ends, before relaxing and in 2 cells of its face, in Te, Mn₂ at 1.6 Å", "Cr₂O₃ ends, before relaxing and in one cell of its face, in Cr, O₃ at 0.9 Å, Cr at 1.9 Å, Cr at 2.3 Å", "the potential has no spin, and was given Mg in place of Mn and Ga in place of Cr"], "other_endings": [], "bonding": "shortest distance across 2.79 Å (Cr–Te, the film's atom first); contacts within 1.17 times their covalent radii and 0.7 Å of both atoms' shortest: Cr–Te 3.4 per nm² at 2.79–2.82 Å", "magnetism": ["bulk MnTe is antiferromagnetic, with 4.3 µB on Mn, which came lowest from 6 collinear starts in VASP's r²SCAN before it was relaxed, by 33 meV for each magnetic atom; longer and non-collinear orders weren't tried, and the real crystal's may differ", "in our DFT code's spheres, which differ from VASP's, its magnetic atoms nearest the interface have 4.2 to 4.4 µB on Mn, against 4.3 to 4.4 µB on Mn at the bare face; inside the slab they have 4.3 to 4.4 µB on Mn", "MnTe's cells are counted as magnetic ones, and its slab's moments needn't cancel", "MnTe's spin–orbit shifts are for one arbitrary direction of its spins", "bulk Cr₂O₃ is antiferromagnetic, with 2.8 µB on Cr, which came lowest from 10 collinear starts in VASP's r²SCAN before it was relaxed, by 23 meV for each magnetic atom; longer and non-collinear orders weren't tried, and the real crystal's may differ", "in our DFT code's spheres, which differ from VASP's, its magnetic atoms nearest the interface have 1.9 to 2.0 µB on Cr, against 2.1 µB on Cr at the bare face; inside the slab they have 2.2 to 2.3 µB on Cr", "Cr₂O₃'s cells are counted as magnetic ones, and its slab's moments needn't cancel", "with spins started as in the bulk, the joined cell has 20.1 µB, and its parts 20.0"], "moments_of_the_structures_atoms_bohr_magnetons": [0.01, 4.37, 4.46, -0.02, 0.03, -4.35, -4.42, 0.01, 0.0, 4.36, 4.36, -0.0, 0.0, -4.35, -4.35, 0.0, 0.0, 4.35, 4.35, 0.0, 0.01, -4.38, -4.31, -0.0, 0.02, 4.35, 4.18, 0.04, 0.01, 4.37, 4.46, -0.02, 0.03, -4.35, -4.42, 0.01, 0.0, 4.36, 4.36, -0.0, 0.0, -4.35, -4.35, 0.0, 0.0, 4.35, 4.34, 0.0, -0.01, -4.39, -4.34, -0.04, 0.02, 4.35, 4.33, -0.0, 2.02, -0.04, -0.04, -0.04, -2.16, 2.27, 0.0, 0.0, 0.0, -2.23, 2.22, 0.01, 0.01, 0.01, -2.25, 2.28, 0.0, 0.0, 0.0, -2.26, 2.27, 0.0, 0.0, 0.0, -2.26, 2.27, 0.0, 0.0, 0.0, -2.26, 2.27, 0.01, 0.01, 0.0, -2.29, 2.19, 0.02, 0.01, 0.0, -1.95, 2.02, -0.04, -0.04, -0.04, -2.16, 2.27, 0.0, 0.0, 0.0, -2.23, 2.22, 0.01, 0.01, 0.01, -2.25, 2.28, 0.0, 0.0, 0.0, -2.26, 2.27, 0.0, 0.0, 0.0, -2.26, 2.27, -0.0, 0.0, 0.0, -2.26, 2.27, 0.01, 0.01, 0.01, -2.29, 2.18, -0.0, 0.0, 0.02, -2.04, 2.02, -0.04, -0.04, -0.04, -2.16, 2.27, 0.0, 0.0, 0.0, -2.23, 2.22, 0.01, 0.01, 0.01, -2.25, 2.28, 0.0, 0.0, 0.0, -2.26, 2.27, 0.0, 0.0, 0.0, -2.26, 2.27, 0.0, 0.0, 0.0, -2.26, 2.27, 0.01, 0.01, 0.0, -2.29, 2.19, 0.01, 0.02, 0.01, -1.92], "structure": {"cell_A": [[-8.225, 0.0, 0.0], [4.113, -7.123, 0.0], [0.0, 0.0, 57.6]], "symbols": "Te Mn Mn Te Te Mn Mn Te Te Mn Mn Te Te Mn Mn Te Te Mn Mn Te Te Mn Mn Te Te Mn Mn Te Te Mn Mn Te Te Mn Mn Te Te Mn Mn Te Te Mn Mn Te Te Mn Mn Te Te Mn Mn Te Te Mn Mn Te Cr O O O Cr Cr O O O Cr Cr O O O Cr Cr O O O Cr Cr O O O Cr Cr O O O Cr Cr O O O Cr Cr O O O Cr Cr O O O Cr Cr O O O Cr Cr O O O Cr Cr O O O Cr Cr O O O Cr Cr O O O Cr Cr O O O Cr Cr O O O Cr Cr O O O Cr Cr O O O Cr Cr O O O Cr Cr O O O Cr Cr O O O Cr Cr O O O Cr Cr O O O Cr Cr O O O Cr", "substrate_atoms": 56, "positions_from_the_learned_potential_A": [[-2.34, -6.1, 7.04], [-5.95, -3.43, 9.04], [-2.47, -3.79, 8.59], [-2.03, -1.17, 10.25], [-4.12, -4.75, 10.77], [1.96, -3.61, 12.32], [-1.96, -3.5, 12.19], [0.0, -2.37, 13.99], [-2.06, -5.94, 13.99], [2.06, -3.56, 15.63], [-2.06, -3.56, 15.63], [-2.06, -1.19, 17.28], [-4.11, -4.75, 17.28], [2.06, -3.56, 18.92], [-2.06, -3.56, 18.92], [0.0, -2.37, 20.56], [-2.06, -5.94, 20.56], [2.06, -3.56, 22.2], [-2.06, -3.56, 22.2], [-2.06, -1.19, 23.85], [-4.11, -4.75, 23.85], [2.03, -3.54, 25.58], [-1.94, -3.49, 25.52], [0.11, -2.32, 27.26], [-2.02, -5.92, 27.21], [-5.51, -3.51, 29.49], [-1.9, -3.47, 28.67], [-3.17, -4.19, 30.87], [-4.4, -2.54, 7.04], [-3.9, -7.0, 9.04], [-4.53, -0.23, 8.59], [0.02, -4.73, 10.25], [-6.17, -1.19, 10.77], [-0.09, -0.05, 12.32], [0.09, -7.06, 12.19], [2.06, -5.94, 13.99], [-4.11, -2.37, 13.99], [0.0, 0.0, 15.63], [-4.11, -0.0, 15.63], [0.0, -4.75, 17.28], [-6.17, -1.19, 17.28], [0.0, 0.0, 18.92], [-4.11, -0.0, 18.92], [2.06, -5.94, 20.56], [-4.11, -2.37, 20.56], [0.0, 0.0, 22.2], [-4.11, -0.0, 22.2], [0.0, -4.75, 23.85], [-6.17, -1.19, 23.85], [0.0, -0.03, 25.59], [-4.16, -0.02, 25.48], [2.05, -5.95, 28.21], [-4.08, -2.35, 27.2], [-3.73, -6.56, 29.52], [-4.39, -0.17, 29.03], [-6.23, -1.23, 30.77], [-6.53, -1.43, 50.56], [-5.06, -0.51, 50.3], [-2.36, -0.78, 50.3], [0.17, -0.61, 50.3], [-3.79, -1.43, 49.31], [-1.05, -6.17, 49.01], [0.31, -7.07, 47.96], [-2.5, -2.15, 47.96], [-5.06, -2.17, 47.96], [-6.53, -1.42, 47.05], [-3.79, -1.42, 46.54], [-6.53, -2.9, 45.63], [-7.81, -0.69, 45.63], [-5.25, -0.69, 45.63], [-1.04, -6.17, 44.62], [-6.53, -1.42, 44.3], [-5.16, -2.32, 43.29], [0.24, -6.91, 43.29], [-2.32, -6.91, 43.29], [-3.79, -1.42, 42.29], [-1.04, -6.17, 41.97], [-3.79, -2.9, 40.96], [-5.07, -0.69, 40.96], [-2.51, -0.69, 40.96], [-6.53, -1.42, 39.95], [-3.79, -1.42, 39.63], [-2.41, -7.07, 38.62], [-5.25, -2.16, 38.62], [0.42, -2.16, 38.62], [-1.05, -6.17, 37.7], [-6.52, -1.43, 37.18], [-5.13, -0.52, 36.29], [-2.33, -0.69, 36.27], [0.22, -0.68, 36.3], [-3.79, -1.43, 35.23], [-1.05, -6.17, 34.93], [0.22, -7.09, 33.91], [-2.47, -2.08, 33.95], [-5.0, -2.24, 33.97], [-6.5, -1.41, 33.54], [1.7, -6.18, 50.56], [-5.06, -5.26, 50.3], [-2.36, -5.53, 50.3], [0.17, -5.36, 50.3], [-3.79, -6.18, 49.31], [-5.16, -3.8, 49.01], [-3.8, -4.7, 47.96], [-2.5, -6.9, 47.96], [3.17, -6.92, 47.96], [1.7, -6.17, 47.05], [-3.79, -6.17, 46.54], [-2.42, -0.53, 45.63], [0.42, -5.43, 45.63], [2.98, -5.43, 45.63], [-5.16, -3.8, 44.62], [1.7, -6.17, 44.3], [3.07, -7.07, 43.29], [-3.88, -4.54, 43.29], [1.79, -4.54, 43.29], [-3.79, -6.17, 42.29], [-5.16, -3.8, 41.97], [-7.9, -0.53, 40.96], [-5.07, -5.43, 40.96], [-2.51, -5.43, 40.96], [1.7, -6.17, 39.95], [-3.79, -6.17, 39.63], [1.7, -4.7, 38.62], [2.98, -6.91, 38.62], [0.42, -6.91, 38.62], [-5.16, -3.8, 37.7], [1.69, -6.18, 37.19], [-5.15, -5.28, 36.3], [-2.32, -5.45, 36.31], [0.23, -5.42, 36.27], [-3.78, -6.18, 35.26], [-5.17, -3.79, 34.95], [-3.87, -4.71, 34.03], [-2.48, -6.83, 33.97], [3.23, -6.99, 33.92], [1.69, -6.18, 33.71], [-2.42, -3.8, 50.56], [-0.95, -2.89, 50.3], [1.75, -3.15, 50.3], [-3.94, -2.99, 50.3], [0.33, -3.8, 49.31], [-1.05, -1.42, 49.01], [0.31, -2.32, 47.96], [1.61, -4.53, 47.96], [-0.95, -4.55, 47.96], [-2.42, -3.8, 47.05], [0.33, -3.8, 46.54], [-2.42, -5.28, 45.63], [-3.7, -3.06, 45.63], [-1.14, -3.06, 45.63], [-1.04, -1.42, 44.62], [-2.42, -3.8, 44.3], [-1.04, -4.7, 43.29], [0.24, -2.16, 43.29], [-2.32, -2.16, 43.29], [0.33, -3.8, 42.29], [-1.04, -1.42, 41.97], [0.33, -5.28, 40.96], [-0.95, -3.06, 40.96], [1.61, -3.06, 40.96], [-2.42, -3.8, 39.95], [0.33, -3.8, 39.63], [-2.41, -2.32, 38.62], [-1.14, -4.54, 38.62], [-3.7, -4.54, 38.62], [-1.04, -1.42, 37.69], [-2.41, -3.8, 37.18], [-1.03, -2.9, 36.29], [1.78, -3.08, 36.3], [-3.89, -3.04, 36.32], [0.32, -3.79, 35.22], [-1.03, -1.43, 34.92], [0.26, -2.32, 33.94], [1.65, -4.44, 33.91], [-0.9, -4.6, 33.95], [-2.43, -3.8, 33.57]], "relaxed_positions_A": [[-2.34, -6.1, 7.04], [-5.95, -3.43, 9.04], [-2.47, -3.79, 8.59], [-2.03, -1.17, 10.25], [-4.12, -4.75, 10.77], [1.96, -3.61, 12.32], [-1.96, -3.5, 12.19], [0.0, -2.37, 13.99], [-2.06, -5.94, 13.99], [2.06, -3.56, 15.63], [-2.06, -3.56, 15.63], [-2.06, -1.19, 17.28], [-4.11, -4.75, 17.28], [2.06, -3.56, 18.92], [-2.06, -3.56, 18.92], [0.0, -2.37, 20.56], [-2.06, -5.94, 20.56], [2.06, -3.56, 22.2], [-2.06, -3.56, 22.2], [-2.06, -1.19, 23.85], [-4.11, -4.75, 23.85], [2.02, -3.58, 25.57], [-1.94, -3.49, 25.47], [0.06, -2.35, 27.18], [-2.02, -5.93, 27.05], [-5.48, -3.49, 29.21], [-1.99, -3.53, 28.44], [-3.22, -4.23, 30.67], [-4.4, -2.54, 7.04], [-3.9, -7.0, 9.04], [-4.53, -0.23, 8.59], [0.02, -4.73, 10.25], [-6.17, -1.19, 10.77], [-0.09, -0.05, 12.32], [0.09, -7.06, 12.19], [2.06, -5.94, 13.99], [-4.11, -2.37, 13.99], [0.0, 0.0, 15.63], [-4.11, 0.0, 15.63], [0.0, -4.75, 17.28], [-6.17, -1.19, 17.28], [0.0, 0.0, 18.92], [-4.11, 0.0, 18.92], [2.06, -5.94, 20.56], [-4.11, -2.37, 20.56], [0.0, 0.0, 22.2], [-4.11, 0.0, 22.2], [0.0, -4.75, 23.85], [-6.17, -1.19, 23.85], [-0.04, -0.03, 25.58], [-4.14, -0.01, 25.43], [2.07, -5.93, 27.97], [-4.09, -2.35, 27.04], [-3.7, -6.54, 29.23], [-4.35, -0.14, 28.78], [-6.18, -1.2, 30.5], [-6.53, -1.42, 50.59], [-5.06, -0.51, 50.34], [-2.36, -0.77, 50.34], [0.18, -0.61, 50.34], [-3.78, -1.42, 49.34], [-1.04, -6.17, 49.04], [0.32, -7.07, 48.0], [-2.5, -2.15, 48.0], [-5.06, -2.17, 47.99], [-6.53, -1.42, 47.09], [-3.78, -1.42, 46.58], [-6.53, -2.9, 45.66], [-7.81, -0.68, 45.66], [-5.25, -0.68, 45.66], [-1.04, -6.17, 44.66], [-6.53, -1.42, 44.34], [-5.15, -2.32, 43.33], [0.24, -6.91, 43.33], [-2.32, -6.91, 43.33], [-3.78, -1.42, 42.32], [-1.04, -6.17, 42.0], [-3.78, -2.9, 40.99], [-5.06, -0.68, 40.99], [-2.5, -0.68, 40.99], [-6.53, -1.42, 39.98], [-3.78, -1.42, 39.66], [-2.41, -7.07, 38.66], [-5.25, -2.16, 38.66], [0.42, -2.16, 38.66], [-1.04, -6.17, 37.63], [-6.52, -1.42, 37.32], [-5.13, -0.55, 36.3], [-2.35, -0.68, 36.3], [0.25, -0.66, 36.31], [-3.78, -1.42, 35.19], [-1.04, -6.17, 35.02], [0.28, -7.04, 33.94], [-2.45, -2.16, 33.95], [-5.08, -2.22, 33.97], [-6.5, -1.41, 33.29], [1.7, -6.17, 50.59], [-5.06, -5.26, 50.34], [-2.36, -5.52, 50.34], [0.18, -5.36, 50.34], [-3.78, -6.17, 49.34], [-5.16, -3.8, 49.04], [-3.8, -4.69, 48.0], [-2.5, -6.9, 48.0], [3.17, -6.92, 47.99], [1.7, -6.17, 47.09], [-3.78, -6.17, 46.58], [-2.41, -0.52, 45.66], [0.42, -5.43, 45.66], [2.98, -5.43, 45.66], [-5.15, -3.8, 44.66], [1.7, -6.17, 44.34], [3.07, -7.07, 43.33], [-3.88, -4.54, 43.33], [1.79, -4.53, 43.33], [-3.78, -6.17, 42.32], [-5.15, -3.8, 42.0], [-7.9, -0.52, 40.99], [-5.06, -5.43, 40.99], [-2.5, -5.43, 40.99], [1.7, -6.17, 39.98], [-3.78, -6.17, 39.66], [1.7, -4.69, 38.66], [2.98, -6.91, 38.66], [0.42, -6.91, 38.66], [-5.16, -3.8, 37.63], [1.7, -6.17, 37.32], [-5.14, -5.3, 36.3], [-2.35, -5.44, 36.31], [0.26, -5.4, 36.3], [-3.78, -6.18, 35.21], [-5.16, -3.79, 35.03], [-3.82, -4.65, 34.0], [-2.45, -6.89, 33.96], [3.16, -6.97, 33.94], [1.7, -6.17, 33.35], [-2.41, -3.8, 50.59], [-0.95, -2.88, 50.34], [1.76, -3.15, 50.34], [-3.94, -2.99, 50.34], [0.33, -3.8, 49.34], [-1.04, -1.42, 49.04], [0.32, -2.32, 48.0], [1.62, -4.52, 48.0], [-0.94, -4.55, 47.99], [-2.41, -3.8, 47.09], [0.33, -3.8, 46.58], [-2.41, -5.27, 45.66], [-3.69, -3.06, 45.66], [-1.13, -3.06, 45.66], [-1.04, -1.42, 44.66], [-2.41, -3.8, 44.34], [-1.04, -4.69, 43.33], [0.24, -2.16, 43.33], [-2.32, -2.16, 43.33], [0.33, -3.8, 42.32], [-1.04, -1.42, 42.0], [0.33, -5.27, 40.99], [-0.95, -3.06, 40.99], [1.61, -3.06, 40.99], [-2.41, -3.8, 39.98], [0.33, -3.8, 39.66], [-2.41, -2.32, 38.66], [-1.13, -4.54, 38.66], [-3.69, -4.53, 38.66], [-1.04, -1.42, 37.63], [-2.41, -3.8, 37.32], [-1.03, -2.93, 36.3], [1.75, -3.06, 36.31], [-3.86, -3.03, 36.31], [0.33, -3.79, 35.18], [-1.03, -1.43, 35.02], [0.31, -2.27, 33.95], [1.67, -4.5, 33.93], [-0.97, -4.58, 33.94], [-2.43, -3.81, 33.3]], "largest_force_eV_per_A": 0.07}, "notes_on_the_results": {"warnings": ["MnTe's bare levels, and so the dipole, are those of its partly filled plane, and may be far from a real surface's. So may the line-up, where the crystals hardly bond.", "In the slab of Cr₂O₃, the elements' potentials have shifted from the bulk's by amounts that differ by 0.26 eV, and their mean places its edges.", "The joined cell has next to no gap in r²SCAN, so the offsets depend on how the states there are filled."]}, "run_times": ["structure search with the learned potential PET-MAD and D3 (176 atoms): 366 s on 16 vCPUs (AMD EPYC).", "r²SCAN+rVV10 potentials and edges of a bulk crystal in our DFT code, 2 runs (4 to 10 atoms): 6 to 21 s each on 16 vCPUs (AMD EPYC).", "HSE06 band edges of a bulk crystal in our DFT code, 2 runs (4 to 10 atoms): 14 to 43 s each on 16 vCPUs (AMD EPYC, Intel Xeon).", "r²SCAN+rVV10 relaxation of a slab in our DFT code, 3 runs (56 to 176 atoms): 250 to 2,598 s each on 16 vCPUs (Intel Xeon).", "r²SCAN+rVV10 single point of a slab in our DFT code (176 atoms): 764 s on 60 vCPUs (Intel Xeon).", "r²SCAN+rVV10 single point of a slab in our DFT code, 2 runs (56 to 120 atoms): 246 to 472 s each on 16 vCPUs (AMD EPYC, Intel Xeon)."]}